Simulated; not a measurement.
{"material": "I4/mmm Na₄OI₂(001) on R-3m MgCN₂(01-12)", "family": "junctions of semiconductors and insulators", "design": {"substrate": "MgCN2", "film": "Na4OI2", "fit": 1}, "method": "One abrupt interface between two stoichiometric slabs in vacuum, at 0 K, with the film strained to the substrate. Indices are on the axes of each space group's standard setting. Each crystal was relaxed beforehand in r²SCAN+rVV10 in VASP. The learned potential PET-MAD ranked its faces and endings, and with D3 chose the arrangement, and but for magnetic metals and some other magnets set the film's thinning and inner displacements and each slab's far face, which DFT holds as they are. r²SCAN+rVV10 in our DFT code (PAW, 480 eV, dipole correction) relaxed up to 6 Å on each side of the interface, and the same atoms of each slab alone, for up to three pairs of endings. The values are those of the pair with the highest work of separation less the cost of its two cuts, which is the potential's less what the bare slabs gain in DFT. Band edges are those of the unstrained bulk crystals in HSE06, plus any spin–orbit shift from r²SCAN in VASP, lined up by the atoms' potentials in each slab's middle, and followed to the interface along any field there.", "check_against_measurements": {"summary": "The valence offsets were compared with published measurements on 103 pairs, whatever face was measured, and the conduction offsets on 40, many of them derived from measured gaps. They were 0.91 and 0.93 eV off (root mean square). Half of the valence offsets were within 0.38 eV, but 19 missed by over 1 eV, and the worst by 3.9 eV. Sorted afterwards, those with a face that is said to be made neutral by a partly filled plane, or with a warning of a field, did no better than predicting no change, and those with a gap of over 6 eV were about 1.2 eV off. The work and the dipole are unchecked. About a fifth of the library was added after this comparison: most of its magnets, ordered alloys and semimetals, every crystal of over 24 atoms, and those with Pr, Nd or a noble gas.", "properties": {"valence offset": {"bar": "missed, with a mean error in a change of 0.92 eV, against a bar of 0.35 and 1.76 for predicting no change", "least_change_taken_as_resolved": "0.95 eV"}, "conduction offset": {"bar": "missed, with a mean error in a change of 0.70 eV, against a bar of 0.35 and 1.42 for predicting no change", "least_change_taken_as_resolved": "0.95 eV"}}}, "known_limit": "Our DFT code often warns that a k-mesh, which is shifted off Γ, lacks the crystal's symmetry. For 107 bulk crystals with that warning, the HSE06 gaps were within 0.1 eV of VASP's. Its effect on the slabs is untested.", "warnings": ["Nothing tests how far the two crystals would react in time, or whether this interface could be grown. Other faces, endings or oxygen contents can give very different values."], "substrate": {"formula": "MgCN2", "space_group": "R-3m", "lattice_lengths_A": [3.243, 3.243, 14.116], "face": "(01-12)", "cells_in_the_ending": 1, "outer_planes_before_relaxing": "N, MgC at 0.5 Å, N at 0.9 Å, N at 2.6 Å", "on_the_relaxed_bare_face": "each element's outermost atom lies at a depth of 0.0 Å for N, 0.3 Å for C and 0.5 Å for Mg", "hse06_gap_eV": 5.03, "r2scan_rvv10_gap_without_spin_orbit_coupling_eV": 4.21, "spin_orbit_coupling_included": false, "bare_ionisation_energy_eV": 6.16, "bare_electron_affinity_eV": 1.13}, "film": {"formula": "Na4OI2", "space_group": "I4/mmm", "lattice_lengths_A": [4.601, 4.601, 15.753], "face": "(001)", "cells_in_the_ending": 1, "outer_planes_before_relaxing": "NaI, Na₂O at 2.4 Å", "on_the_relaxed_bare_face": "each element's outermost atom lies at a depth of 0.0 Å for I, 0.2 Å for Na and 2.4 Å for O", "note": "The lattice lengths are the unstrained crystal's, and the bare levels the strained film's.", "hse06_gap_eV": 3.72, "r2scan_rvv10_gap_without_spin_orbit_coupling_eV": 3.06, "spin_orbit_coupling_included": true, "bare_ionisation_energy_eV": 5.33, "bare_electron_affinity_eV": 1.61}, "fit": "3 cells of Na₄OI₂(001) on 4 of MgCN₂(01-12), with [1-10] along [2-1-10], in 65.7 Å² and 175 atoms; the film is strained by +3.8% and −0.3% in the plane and −0.8% along its normal", "values": {"valence_offset_eV": 1.08, "conduction_offset_eV": -0.22, "work_of_separation_J_per_m2": 0.22, "shortest_distance_across_A": 3.01, "interface_dipole_eV": 0.26, "alignment": "straddling (type I), with the lower conduction edge in Na₄OI₂ and the higher valence edge in Na₄OI₂"}, "standard_errors": {}, "definitions": {"valence_offset_eV": "The film's valence edge less the substrate's.", "conduction_offset_eV": "The film's conduction edge less the substrate's.", "work_of_separation_J_per_m2": "The energy to part the interface into two relaxed slabs, with the film still strained.", "shortest_distance_across_A": "The shortest distance between an atom of the substrate and one of the film.", "interface_dipole_eV": "How far joining raises the film's levels against the substrate's, from where a common vacuum level puts them."}, "search": ["the learned potential PET-MAD, with D3's dispersion, relaxed 32 placings, and has a work of separation of 0.24 J/m² for this one", "MgCN₂ ends, before relaxing and in one cell of its face, in N, MgC at 0.5 Å, N at 0.9 Å, N at 2.6 Å", "Na₄OI₂ ends, before relaxing and in one cell of its face, in NaI, Na₂O at 2.4 Å"], "other_endings": [], "bonding": "shortest distance across 3.01 Å (Na–N, the film's atom first); contacts within 1.17 times their covalent radii and 0.7 Å of both atoms' shortest: none", "structure": {"cell_A": [[-6.486, 0.0, 0.0], [-3.243, -10.128, 0.0], [0.0, 0.0, 53.76]], "symbols": "N Mg C N N Mg C N N Mg C N N Mg C N N Mg C N N Mg C N N Mg C N N Mg C N N Mg C N N Mg C N N Mg C N N Mg C N N Mg C N N Mg C N N Mg C N N Mg C N N Mg C N N Mg C N N Mg C N N Mg C N N Mg C N N Mg C N N Mg C N N Mg C N N Mg C N N Mg C N N Mg C N N Mg C N I Na Na Na O Na I I Na Na Na O Na I I Na Na Na O Na I I Na Na Na O Na I I Na Na Na O Na I I Na Na Na O Na I I Na Na Na O Na I I Na Na Na O Na I I Na Na Na O Na I", "substrate_atoms": 112, "positions_from_the_learned_potential_A": [[-4.87, -2.59, 7.0], [-3.24, -1.28, 7.44], [-4.86, -3.75, 7.33], [-4.86, -4.93, 7.7], [-3.24, -1.51, 9.57], [-4.87, -0.12, 9.94], [-6.49, -2.65, 9.99], [-6.49, -3.8, 10.4], [-4.86, -0.48, 12.12], [-6.49, -4.15, 12.57], [-4.86, -1.62, 12.57], [-4.86, -2.76, 13.02], [-3.24, -4.51, 14.73], [-4.86, -3.11, 15.18], [-3.24, -0.58, 15.18], [-6.49, -1.72, 15.63], [-4.86, -3.47, 17.34], [-6.49, -2.08, 17.79], [-4.86, -4.61, 17.79], [-4.86, -0.68, 18.24], [-3.23, -2.42, 19.98], [-4.86, -1.05, 20.41], [-6.49, -3.57, 20.39], [-6.48, -4.72, 20.79], [-4.86, -1.35, 22.7], [-6.48, -4.94, 22.9], [-4.86, -2.5, 23.15], [-4.86, -3.65, 23.57], [-1.62, -2.59, 7.0], [-6.49, -1.28, 7.44], [-1.62, -3.75, 7.33], [-1.62, -4.93, 7.7], [-6.49, -1.51, 9.57], [-1.62, -0.12, 9.94], [-3.24, -2.65, 9.99], [-3.24, -3.8, 10.4], [-1.62, -0.48, 12.12], [-3.24, -4.15, 12.57], [-1.62, -1.62, 12.57], [-1.62, -2.76, 13.02], [-6.49, -4.51, 14.73], [-1.62, -3.11, 15.18], [-6.49, -0.58, 15.18], [-3.24, -1.72, 15.63], [-1.62, -3.47, 17.34], [-3.24, -2.08, 17.79], [-1.62, -4.61, 17.79], [-1.62, -0.68, 18.24], [-6.49, -2.42, 19.98], [-1.62, -1.02, 20.4], [-3.24, -3.57, 20.39], [-3.25, -4.72, 20.79], [-1.62, -1.25, 22.74], [-3.24, -4.94, 22.9], [-1.62, -2.46, 22.99], [-1.62, -3.64, 23.21], [-4.87, -7.65, 7.0], [-3.24, -6.35, 7.44], [-4.86, -8.81, 7.33], [-4.86, -10.0, 7.7], [-3.24, -6.57, 9.57], [-4.87, -5.18, 9.94], [-6.49, -7.72, 9.99], [-6.49, -8.87, 10.4], [-4.86, -5.55, 12.12], [-6.49, -9.22, 12.57], [-4.86, -6.69, 12.57], [-4.86, -7.82, 13.02], [-3.24, -9.57, 14.73], [-4.86, -8.18, 15.18], [-3.24, -5.65, 15.18], [-6.49, -6.79, 15.63], [-4.86, -8.53, 17.34], [-6.49, -7.14, 17.79], [-4.86, -9.67, 17.79], [-4.86, -5.75, 18.24], [-3.24, -7.49, 19.98], [-4.86, -6.1, 20.4], [-6.5, -8.63, 20.39], [-6.51, -9.78, 20.8], [-4.86, -6.32, 22.68], [-6.49, -10.0, 22.91], [-4.86, -7.52, 22.99], [-4.86, -8.69, 23.27], [-8.11, -7.65, 7.0], [-6.49, -6.35, 7.44], [-8.11, -8.81, 7.33], [-8.11, -10.0, 7.7], [-6.49, -6.57, 9.57], [-8.11, -5.18, 9.94], [-3.24, -7.72, 9.99], [-3.24, -8.87, 10.4], [-8.11, -5.55, 12.12], [-3.24, -9.22, 12.57], [-8.11, -6.69, 12.57], [-8.11, -7.82, 13.02], [-6.49, -9.57, 14.73], [-8.11, -8.18, 15.18], [-6.49, -5.65, 15.18], [-3.24, -6.79, 15.63], [-8.11, -8.53, 17.34], [-3.24, -7.14, 17.79], [-8.11, -9.67, 17.79], [-8.11, -5.75, 18.24], [-6.48, -7.49, 19.98], [-8.11, -6.1, 20.4], [-3.23, -8.63, 20.39], [-3.22, -9.78, 20.8], [-8.11, -6.39, 22.69], [-3.23, -10.0, 22.91], [-8.1, -7.55, 23.1], [-8.1, -8.7, 23.51], [-4.84, -0.95, 46.76], [-1.59, -0.96, 46.58], [-3.21, -2.64, 44.37], [-6.46, -9.4, 44.36], [-1.59, -0.95, 44.36], [-1.6, -0.95, 42.13], [-4.84, -0.95, 42.0], [-1.6, -0.95, 38.93], [-4.84, -0.95, 38.8], [-6.46, -9.39, 36.56], [-3.22, -2.64, 36.56], [-4.84, -0.95, 36.56], [-4.84, -0.95, 34.32], [-1.6, -0.95, 34.18], [-4.84, -0.95, 31.11], [-1.6, -0.95, 30.98], [-3.22, -2.65, 28.75], [-6.46, -9.38, 28.74], [-1.6, -0.96, 28.77], [-1.6, -0.97, 26.56], [-4.84, -0.94, 26.45], [-1.59, -4.33, 46.76], [-4.84, -4.33, 46.58], [-6.46, -6.01, 44.37], [-6.46, -2.65, 44.36], [-4.84, -4.33, 44.36], [-4.84, -4.33, 42.13], [-1.6, -4.33, 42.0], [-4.84, -4.33, 38.93], [-1.6, -4.33, 38.8], [-6.46, -2.64, 36.56], [-6.46, -6.02, 36.56], [-1.6, -4.33, 36.56], [-1.6, -4.33, 34.32], [-4.84, -4.33, 34.18], [-1.6, -4.33, 31.11], [-4.84, -4.33, 30.98], [-6.46, -6.02, 28.7], [-6.46, -2.65, 28.75], [-4.84, -4.31, 28.74], [-4.84, -4.22, 26.42], [-1.6, -4.38, 26.51], [-4.84, -7.71, 46.76], [-8.08, -7.71, 46.58], [-3.21, -9.39, 44.37], [-3.22, -6.02, 44.36], [-8.08, -7.71, 44.36], [-8.08, -7.71, 42.13], [-4.84, -7.71, 42.0], [-8.08, -7.71, 38.93], [-4.84, -7.71, 38.8], [-3.22, -6.02, 36.56], [-3.22, -9.4, 36.56], [-4.84, -7.71, 36.56], [-4.84, -7.71, 34.32], [-8.08, -7.71, 34.18], [-4.84, -7.71, 31.11], [-8.08, -7.71, 30.98], [-3.22, -9.38, 28.74], [-3.23, -6.02, 28.7], [-8.08, -7.72, 28.75], [-8.09, -7.79, 26.44], [-4.84, -7.69, 26.55]], "relaxed_positions_A": [[-4.87, -2.59, 7.0], [-3.24, -1.28, 7.44], [-4.86, -3.75, 7.33], [-4.86, -4.93, 7.7], [-3.24, -1.51, 9.57], [-4.87, -0.12, 9.94], [-6.49, -2.65, 9.99], [-6.49, -3.8, 10.4], [-4.86, -0.48, 12.12], [-6.49, -4.15, 12.57], [-4.86, -1.62, 12.57], [-4.86, -2.76, 13.02], [-3.24, -4.51, 14.73], [-4.86, -3.11, 15.18], [-3.24, -0.58, 15.18], [-6.49, -1.72, 15.63], [-4.86, -3.47, 17.34], [-6.49, -2.08, 17.79], [-4.86, -4.61, 17.79], [-4.86, -0.68, 18.24], [-3.23, -2.41, 19.98], [-4.86, -1.05, 20.42], [-6.49, -3.56, 20.38], [-6.48, -4.71, 20.78], [-4.86, -1.34, 22.65], [-6.48, -4.93, 22.91], [-4.86, -2.48, 23.11], [-4.86, -3.63, 23.53], [-1.62, -2.59, 7.0], [-6.49, -1.28, 7.44], [-1.62, -3.75, 7.33], [-1.62, -4.93, 7.7], [-6.49, -1.51, 9.57], [-1.62, -0.12, 9.94], [-3.24, -2.65, 9.99], [-3.24, -3.8, 10.4], [-1.62, -0.48, 12.12], [-3.24, -4.15, 12.57], [-1.62, -1.62, 12.57], [-1.62, -2.76, 13.02], [-6.49, -4.51, 14.73], [-1.62, -3.11, 15.18], [-6.49, -0.58, 15.18], [-3.24, -1.72, 15.63], [-1.62, -3.47, 17.34], [-3.24, -2.08, 17.79], [-1.62, -4.61, 17.79], [-1.62, -0.68, 18.24], [-6.5, -2.41, 19.98], [-1.62, -1.01, 20.42], [-3.24, -3.56, 20.38], [-3.25, -4.71, 20.78], [-1.62, -1.22, 22.75], [-3.24, -4.93, 22.91], [-1.62, -2.43, 22.97], [-1.62, -3.62, 23.16], [-4.87, -7.65, 7.0], [-3.24, -6.35, 7.44], [-4.86, -8.81, 7.33], [-4.86, -10.0, 7.7], [-3.24, -6.57, 9.57], [-4.87, -5.18, 9.94], [-6.49, -7.72, 9.99], [-6.49, -8.87, 10.4], [-4.86, -5.55, 12.12], [-6.49, -9.22, 12.57], [-4.86, -6.69, 12.57], [-4.86, -7.82, 13.02], [-3.24, -9.57, 14.73], [-4.86, -8.18, 15.18], [-3.24, -5.65, 15.18], [-6.49, -6.79, 15.63], [-4.86, -8.53, 17.34], [-6.49, -7.14, 17.79], [-4.86, -9.67, 17.79], [-4.86, -5.75, 18.24], [-3.24, -7.48, 19.98], [-4.86, -6.09, 20.41], [-6.5, -8.63, 20.39], [-6.51, -9.78, 20.8], [-4.86, -6.3, 22.66], [-6.5, -9.99, 22.93], [-4.86, -7.5, 22.96], [-4.86, -8.68, 23.23], [-8.11, -7.65, 7.0], [-6.49, -6.35, 7.44], [-8.11, -8.81, 7.33], [-8.11, -10.0, 7.7], [-6.49, -6.57, 9.57], [-8.11, -5.18, 9.94], [-3.24, -7.72, 9.99], [-3.24, -8.87, 10.4], [-8.11, -5.55, 12.12], [-3.24, -9.22, 12.57], [-8.11, -6.69, 12.57], [-8.11, -7.82, 13.02], [-6.49, -9.57, 14.73], [-8.11, -8.18, 15.18], [-6.49, -5.65, 15.18], [-3.24, -6.79, 15.63], [-8.11, -8.53, 17.34], [-3.24, -7.14, 17.79], [-8.11, -9.67, 17.79], [-8.11, -5.75, 18.24], [-6.49, -7.48, 19.98], [-8.11, -6.1, 20.42], [-3.23, -8.63, 20.39], [-3.22, -9.78, 20.8], [-8.11, -6.36, 22.68], [-3.23, -9.99, 22.92], [-8.11, -7.53, 23.08], [-8.11, -8.69, 23.47], [-4.84, -0.96, 46.79], [-1.6, -0.96, 46.62], [-3.21, -2.64, 44.4], [-6.47, -9.4, 44.4], [-1.59, -0.96, 44.4], [-1.6, -0.96, 42.17], [-4.84, -0.96, 42.04], [-1.6, -0.96, 38.97], [-4.84, -0.96, 38.84], [-6.46, -9.4, 36.59], [-3.22, -2.65, 36.59], [-4.84, -0.96, 36.59], [-4.84, -0.96, 34.35], [-1.6, -0.96, 34.22], [-4.84, -0.96, 31.15], [-1.6, -0.96, 31.02], [-3.22, -2.66, 28.79], [-6.46, -9.39, 28.78], [-1.6, -0.97, 28.78], [-1.6, -0.97, 26.57], [-4.84, -0.94, 26.34], [-1.6, -4.33, 46.79], [-4.84, -4.34, 46.62], [-6.46, -6.02, 44.4], [-6.47, -2.65, 44.4], [-4.84, -4.33, 44.4], [-4.84, -4.34, 42.17], [-1.6, -4.33, 42.04], [-4.84, -4.33, 38.97], [-1.6, -4.34, 38.84], [-6.46, -2.65, 36.59], [-6.46, -6.02, 36.59], [-1.6, -4.33, 36.59], [-1.6, -4.34, 34.35], [-4.84, -4.33, 34.22], [-1.6, -4.33, 31.15], [-4.84, -4.34, 31.02], [-6.46, -6.03, 28.75], [-6.46, -2.65, 28.79], [-4.84, -4.31, 28.76], [-4.84, -4.24, 26.48], [-1.6, -4.42, 26.42], [-4.84, -7.71, 46.79], [-8.08, -7.72, 46.62], [-3.21, -9.39, 44.4], [-3.22, -6.03, 44.4], [-8.08, -7.71, 44.4], [-8.08, -7.71, 42.17], [-4.84, -7.71, 42.04], [-8.08, -7.71, 38.97], [-4.84, -7.71, 38.84], [-3.22, -6.02, 36.59], [-3.22, -9.4, 36.59], [-4.84, -7.71, 36.59], [-4.84, -7.71, 34.35], [-8.08, -7.71, 34.22], [-4.84, -7.71, 31.15], [-8.08, -7.71, 31.02], [-3.22, -9.39, 28.78], [-3.22, -6.03, 28.75], [-8.08, -7.73, 28.77], [-8.09, -7.78, 26.5], [-4.84, -7.67, 26.5]], "largest_force_eV_per_A": 0.076}, "run_times": ["structure search with the learned potential PET-MAD and D3 (175 atoms): 560 s on 16 vCPUs (AMD EPYC).", "r²SCAN+rVV10 potentials and edges of a bulk crystal in our DFT code, 2 runs (4 to 7 atoms): 4 to 6 s each on 16 vCPUs (AMD EPYC, Intel Xeon).", "HSE06 band edges of a bulk crystal in our DFT code, 2 runs (4 to 7 atoms): 6 to 10 s each on 16 vCPUs (AMD EPYC).", "r²SCAN+rVV10 relaxation of a slab in our DFT code, 3 runs (63 to 175 atoms): 34 to 344 s each on 16 vCPUs (AMD EPYC, Intel Xeon).", "r²SCAN+rVV10 single point of a slab in our DFT code, 3 runs (63 to 175 atoms): 36 to 185 s each on 16 vCPUs (AMD EPYC, Intel Xeon)."]}